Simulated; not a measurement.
{"formula": "Y10RuAg3", "space_group": "P6_3/mmc", "property": "magnetic ground state among collinear orders", "method": {"name": "r²SCAN", "program": "dft", "known_error": "On metals with no moment on V to Ni or in an f shell in our tests, it told rightly whether a magnet has a net moment or is an antiferromagnet in 4 of 7, gave moments to 7 of 18 that have no magnetic order, and made weak magnets' moments several times too large. Its competing phases and elements may have used any of our builds. Put on one zero, their energies agreed within 0.13 meV per atom in nine of ten, but about one magnetic run in fifty ended in another state."}, "notes": ["The moments are spins alone, and a site's is that within a sphere whose radius is about 0.4 of its atom's shortest bond.", "A label such as Y1 counts that element's sites, in the structure's order."], "caution": "Some of these results are doubtful; see the notes after them.", "values": {"magnetic_order": "ferromagnetic", "kind_of_order_is_decided_in_this_method": false, "net_moment_μB_per_formula_unit": 0.67, "magnetisation_T": 0.02, "site_moments_μB": {"Y1": 0.07}, "spin_polarisation_at_fermi_level_percent": -7, "list_of_orders": [{"order": "parallel spins", "energy_meV_per_magnetic_atom": -6.5}, {"order": "no moments", "energy_meV_per_magnetic_atom": 0}]}, "structure": {"cell": {"a": 9.514, "c": 9.686}, "sites": [["Y", "2a", 0, 0, 0], ["Y", "6h", 0.5414, 0.0828, 0.25], ["Y", "12k", 0.2087, 0.4174, 0.0603], ["Ru", "2c", "1/3", "2/3", 0.25], ["Ag", "6h", 0.8842, 0.7684, 0.25]], "relaxed_in": "r²SCAN", "starting_structure": "a guess, made by putting other elements into another crystal's structure, and relaxing or resizing it with learned potentials"}, "ground_state": {"method": "r²SCAN", "program": "dft", "energy_above_hull_meV_per_atom": 0}, "notes_on_the_results": {"notes": ["By their coarse meshes of k-points, the list's energies can be several meV off.", "The polarisation is averaged over about 0.1 eV, and is negative since it favours the minority spin.", "The magnetic order is undecided, since the lowest states are too close to rank with confidence. One of them has no moments, and the values are for another. DFT often gives a metal weak moments that the real one lacks, so this one's may not be real.", "This is the lowest state found from 12 collinear starts. The list's distances and energies, per magnetic atom, are from rougher runs with fewer k-points, on the structure relaxed from parallel spins. With the full k-points, and relaxed only where that promised a gain, the best other state lies 3.4 meV per magnetic atom higher. Most of the moment lies outside the spheres of the atoms that count as magnetic, so these energies aren't couplings between those atoms' spins. The atoms that count as magnetic here are 1/10 of the Y."]}}